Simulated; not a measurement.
{"material": "P2₁/c GeS₂(001) on P-42₁m BaS₃(101)", "family": "junctions of semiconductors and insulators", "design": {"substrate": "BaS3", "film": "GeS2", "fit": 1}, "method": "One abrupt interface between two stoichiometric slabs in vacuum, at 0 K, with the film strained to the substrate. Indices are on the axes of each space group's standard setting. Each crystal was relaxed beforehand in r²SCAN+rVV10 in VASP. The learned potential PET-MAD ranked its faces and endings, and with D3 chose the arrangement, and but for magnetic metals and some other magnets set the film's thinning and inner displacements and each slab's far face, which DFT holds as they are. r²SCAN+rVV10 in our DFT code (PAW, 480 eV, dipole correction) relaxed up to 6 Å on each side of the interface, and the same atoms of each slab alone, for up to three pairs of endings. The values are those of the pair with the highest work of separation less the cost of its two cuts, which is the potential's less what the bare slabs gain in DFT. Band edges are those of the unstrained bulk crystals in HSE06, plus any spin–orbit shift from r²SCAN in VASP, lined up by the atoms' potentials in each slab's middle, and followed to the interface along any field there.", "check_against_measurements": {"summary": "The valence offsets were compared with published measurements on 103 pairs, whatever face was measured, and the conduction offsets on 40, many of them derived from measured gaps. They were 0.91 and 0.93 eV off (root mean square). Half of the valence offsets were within 0.38 eV, but 19 missed by over 1 eV, and the worst by 3.9 eV. Sorted afterwards, those with a face that is said to be made neutral by a partly filled plane, or with a warning of a field, did no better than predicting no change, and those with a gap of over 6 eV were about 1.2 eV off. The work and the dipole are unchecked. About a fifth of the library was added after this comparison: most of its magnets, ordered alloys and semimetals, every crystal of over 24 atoms, and those with Pr, Nd or a noble gas.", "properties": {"valence offset": {"bar": "missed, with a mean error in a change of 0.92 eV, against a bar of 0.35 and 1.76 for predicting no change", "least_change_taken_as_resolved": "0.95 eV"}, "conduction offset": {"bar": "missed, with a mean error in a change of 0.70 eV, against a bar of 0.35 and 1.42 for predicting no change", "least_change_taken_as_resolved": "0.95 eV"}}}, "warnings": ["Only those faces of GeS₂ that have small cells were tried, so it may have one of lower energy.", "Nothing tests how far the two crystals would react in time, or whether this interface could be grown. Other faces, endings or oxygen contents can give very different values."], "substrate": {"formula": "BaS3", "space_group": "P-42_1m", "lattice_lengths_A": [6.869, 6.869, 4.164], "face": "(101)", "cells_in_the_ending": 1, "outer_planes_before_relaxing": "S, Ba at 0.6 Å, S₂ at 1.3 Å, S₂ at 1.6 Å", "on_the_relaxed_bare_face": "each element's outermost atom lies at a depth of 0.0 Å for S and 0.8 Å for Ba", "hse06_gap_eV": 2.45, "r2scan_rvv10_gap_without_spin_orbit_coupling_eV": 1.77, "spin_orbit_coupling_included": true, "bare_ionisation_energy_eV": 5.06, "bare_electron_affinity_eV": 2.61}, "film": {"formula": "GeS2", "space_group": "P2_1/c", "lattice_lengths_A": [6.717, 16.117, 11.461], "face": "(001)", "cells_in_the_ending": 1, "outer_planes_before_relaxing": "S₅, S at 0.5 Å, Ge₄S₂ at 1.3 Å, Ge₄S₂ at 2.2 Å", "on_the_relaxed_bare_face": "each element's outermost atom lies at a depth of 0.0 Å for S and 1.3 Å for Ge", "note": "The lattice lengths are the unstrained crystal's, and the bare levels the strained film's.", "hse06_gap_eV": 3.46, "r2scan_rvv10_gap_without_spin_orbit_coupling_eV": 2.72, "spin_orbit_coupling_included": true, "bare_ionisation_energy_eV": 7.14, "bare_electron_affinity_eV": 3.68}, "fit": "1 cell of GeS₂(001) on 2 of BaS₃(101), with [100] along [010], in 110.3 Å² and 192 atoms; the film is strained by +2.3% and −0.3% in the plane and −0.4% along its normal", "values": {"valence_offset_eV": -2.04, "conduction_offset_eV": -1.04, "work_of_separation_J_per_m2": 0.28, "shortest_distance_across_A": 3.0, "interface_dipole_eV": 0.04, "alignment": "staggered (type II), with the lower conduction edge in GeS₂ and the higher valence edge in BaS₃"}, "standard_errors": {}, "definitions": {"valence_offset_eV": "The film's valence edge less the substrate's.", "conduction_offset_eV": "The film's conduction edge less the substrate's.", "work_of_separation_J_per_m2": "The energy to part the interface into two relaxed slabs, with the film still strained.", "shortest_distance_across_A": "The shortest distance between an atom of the substrate and one of the film.", "interface_dipole_eV": "How far joining raises the film's levels against the substrate's, from where a common vacuum level puts them."}, "search": ["the learned potential PET-MAD, with D3's dispersion, relaxed 32 placings, and has a work of separation of 0.37 J/m² for this one", "BaS₃ ends, before relaxing and in one cell of its face, in S, Ba at 0.6 Å, S₂ at 1.3 Å, S₂ at 1.6 Å", "GeS₂ ends, before relaxing and in one cell of its face, in S₅, S at 0.5 Å, Ge₄S₂ at 1.3 Å, Ge₄S₂ at 2.2 Å"], "other_endings": [], "bonding": "shortest distance across 3.00 Å (S–S, the film's atom first); contacts within 1.17 times their covalent radii and 0.7 Å of both atoms' shortest: S–Ba 4.5 per nm² at 3.27–3.70 Å", "structure": {"cell_A": [[6.869, 0.0, 0.0], [0.0, 16.065, 0.0], [0.0, 0.0, 57.6]], "symbols": "S Ba S S S S Ba S S Ba S S S S Ba S S Ba S S S S Ba S S Ba S S S S Ba S S Ba S S S S Ba S S Ba S S S S Ba S S Ba S S S S Ba S S Ba S S S S Ba S S Ba S S S S Ba S S Ba S S S S Ba S S Ba S S S S Ba S S Ba S S S S Ba S S S S S S S S Ge S Ge Ge Ge Ge Ge Ge S Ge S S S S S S S S S S S S S S Ge S Ge Ge Ge Ge Ge Ge S Ge S S S S S S S S S S S S S S Ge S Ge Ge Ge Ge Ge Ge S Ge S S S S S S S S S S S S S S Ge S Ge Ge Ge Ge Ge Ge S Ge S S S S S S S", "substrate_atoms": 96, "positions_from_the_learned_potential_A": [[4.63, 2.55, 7.18], [3.44, 7.82, 8.01], [2.29, 4.75, 8.45], [0.06, 7.42, 8.48], [3.5, 3.09, 8.82], [5.66, 5.82, 8.76], [6.81, 2.9, 9.51], [1.19, 7.95, 10.14], [4.67, 0.55, 10.83], [3.42, 5.65, 11.36], [2.19, 2.69, 12.07], [6.86, 5.26, 12.09], [3.41, 1.05, 12.41], [5.64, 3.61, 12.42], [0.0, 0.6, 13.14], [1.23, 5.72, 13.69], [4.67, 6.45, 14.36], [3.43, 3.54, 14.92], [2.2, 0.53, 15.64], [0.0, 3.09, 15.66], [3.43, 6.92, 15.96], [5.64, 1.46, 15.98], [0.0, 6.48, 16.7], [1.23, 3.56, 17.25], [4.67, 4.29, 17.92], [3.43, 1.38, 18.48], [2.2, 6.4, 19.2], [0.0, 0.93, 19.22], [3.43, 4.76, 19.52], [5.64, 7.33, 19.54], [0.0, 4.32, 20.26], [1.23, 1.4, 20.81], [4.67, 2.14, 21.48], [3.43, 7.25, 22.04], [2.2, 4.24, 22.8], [6.85, 6.8, 22.76], [3.42, 2.58, 23.08], [5.6, 5.16, 23.05], [6.84, 2.17, 23.88], [1.21, 7.27, 24.36], [4.63, 7.92, 25.06], [3.33, 4.95, 25.76], [2.16, 1.97, 26.43], [6.72, 4.65, 26.22], [3.47, 0.4, 26.68], [5.59, 2.98, 26.71], [6.81, 0.01, 27.51], [0.95, 5.31, 27.82], [4.63, 10.58, 7.18], [3.44, 15.86, 8.01], [2.29, 12.78, 8.45], [0.06, 15.45, 8.48], [3.5, 11.13, 8.82], [5.66, 13.85, 8.76], [6.81, 10.93, 9.51], [1.19, 15.99, 10.14], [4.67, 8.59, 10.83], [3.42, 13.69, 11.36], [2.19, 10.72, 12.07], [6.86, 13.3, 12.09], [3.41, 9.08, 12.41], [5.64, 11.65, 12.42], [0.0, 8.63, 13.14], [1.23, 13.75, 13.69], [4.67, 14.48, 14.36], [3.43, 11.57, 14.92], [2.2, 8.56, 15.64], [0.0, 11.12, 15.66], [3.43, 14.96, 15.96], [5.64, 9.49, 15.98], [0.0, 14.51, 16.7], [1.23, 11.59, 17.25], [4.67, 12.33, 17.92], [3.43, 9.41, 18.48], [2.2, 14.43, 19.2], [0.0, 8.96, 19.22], [3.43, 12.8, 19.52], [5.64, 15.36, 19.54], [0.0, 12.35, 20.26], [1.23, 9.44, 20.81], [4.67, 10.17, 21.48], [3.43, 15.29, 22.04], [2.2, 12.29, 22.73], [0.01, 14.85, 22.76], [3.41, 10.64, 23.07], [5.63, 13.2, 23.06], [0.0, 10.21, 23.81], [1.22, 15.33, 24.37], [4.67, 15.99, 25.06], [3.41, 13.06, 25.59], [2.25, 10.15, 26.31], [0.04, 12.8, 26.21], [3.47, 8.53, 26.67], [5.66, 11.18, 26.59], [0.0, 8.27, 27.29], [1.26, 13.19, 27.83], [3.98, 13.01, 50.42], [0.57, 12.91, 50.42], [6.1, 0.37, 50.29], [2.64, 9.63, 50.16], [6.78, 3.92, 50.09], [3.37, 6.1, 50.02], [3.48, 2.59, 49.19], [5.67, 2.23, 49.14], [0.04, 7.38, 49.08], [5.71, 12.67, 49.05], [2.24, 7.75, 49.03], [2.27, 13.31, 49.02], [6.86, 5.29, 48.35], [0.05, 15.79, 48.31], [3.44, 4.65, 48.35], [2.24, 15.39, 48.25], [3.47, 10.26, 48.18], [5.66, 10.63, 48.16], [5.77, 14.12, 47.37], [2.36, 11.97, 47.25], [6.5, 1.59, 47.16], [3.06, 8.4, 47.05], [1.71, 4.9, 46.97], [5.16, 4.98, 46.95], [4.07, 15.41, 44.67], [0.68, 15.46, 44.65], [6.19, 11.91, 44.58], [2.71, 2.68, 44.41], [6.84, 8.35, 44.39], [3.43, 6.21, 44.23], [3.54, 9.71, 43.47], [5.75, 10.06, 43.43], [0.09, 4.92, 43.35], [5.8, 15.71, 43.29], [2.29, 4.54, 43.27], [2.38, 15.05, 43.25], [0.04, 7.02, 42.62], [0.13, 12.56, 42.6], [3.5, 7.67, 42.57], [2.33, 12.94, 42.54], [3.55, 2.04, 42.44], [5.75, 1.68, 42.39], [5.87, 14.23, 41.65], [2.46, 0.33, 41.49], [6.58, 10.7, 41.46], [3.1, 3.89, 41.29], [1.75, 7.43, 41.22], [5.23, 7.36, 41.2], [4.15, 12.87, 38.97], [0.76, 12.81, 38.94], [6.27, 0.29, 38.88], [2.8, 9.54, 38.71], [0.06, 3.85, 38.68], [3.52, 6.01, 38.52], [3.63, 2.5, 37.78], [5.83, 2.15, 37.73], [0.18, 7.29, 37.63], [5.89, 12.57, 37.59], [2.38, 7.68, 37.56], [2.47, 13.22, 37.55], [0.13, 5.19, 36.91], [0.22, 15.71, 36.9], [3.58, 4.54, 36.87], [2.42, 15.33, 36.83], [3.63, 10.18, 36.73], [5.84, 10.53, 36.7], [5.95, 14.04, 35.94], [2.54, 11.89, 35.78], [6.66, 1.5, 35.75], [3.2, 8.33, 35.58], [1.84, 4.77, 35.51], [5.31, 4.84, 35.49], [4.12, 15.37, 33.19], [0.72, 15.37, 33.14], [6.43, 11.88, 33.08], [3.02, 2.59, 32.94], [0.12, 8.24, 33.03], [3.59, 6.17, 32.89], [3.76, 9.71, 32.06], [5.98, 9.98, 32.06], [0.33, 4.77, 31.96], [5.84, 15.57, 31.79], [2.54, 4.48, 31.88], [2.44, 15.01, 31.78], [0.23, 6.86, 31.29], [0.29, 12.47, 31.04], [3.66, 7.65, 31.27], [2.46, 12.95, 30.96], [3.72, 2.01, 30.9], [5.89, 1.47, 30.72], [5.83, 14.07, 30.16], [2.53, 0.31, 30.01], [6.79, 10.53, 30.03], [3.36, 3.92, 29.86], [1.93, 7.37, 29.9], [5.36, 7.11, 29.89]], "relaxed_positions_A": [[4.63, 2.55, 7.18], [3.44, 7.82, 8.01], [2.29, 4.75, 8.45], [0.06, 7.42, 8.48], [3.5, 3.09, 8.82], [5.66, 5.82, 8.76], [6.81, 2.9, 9.51], [1.19, 7.95, 10.14], [4.67, 0.55, 10.83], [3.42, 5.65, 11.36], [2.19, 2.69, 12.07], [6.86, 5.26, 12.09], [3.41, 1.05, 12.41], [5.64, 3.61, 12.42], [0.0, 0.6, 13.14], [1.23, 5.72, 13.69], [4.67, 6.45, 14.36], [3.43, 3.54, 14.92], [2.2, 0.53, 15.64], [0.0, 3.09, 15.66], [3.43, 6.92, 15.96], [5.64, 1.46, 15.98], [0.0, 6.48, 16.7], [1.23, 3.56, 17.25], [4.67, 4.29, 17.92], [3.43, 1.38, 18.48], [2.2, 6.4, 19.2], [0.0, 0.93, 19.22], [3.43, 4.76, 19.52], [5.64, 7.33, 19.54], [0.0, 4.32, 20.26], [1.23, 1.4, 20.81], [4.67, 2.14, 21.48], [3.43, 7.25, 22.04], [2.19, 4.24, 22.8], [6.83, 6.8, 22.75], [3.43, 2.58, 23.09], [5.6, 5.16, 23.07], [6.84, 2.19, 23.87], [1.21, 7.28, 24.34], [4.62, 7.95, 25.02], [3.35, 4.98, 25.7], [2.19, 2.01, 26.47], [6.74, 4.7, 26.25], [3.49, 0.41, 26.71], [5.6, 3.03, 26.73], [6.86, 0.01, 27.35], [0.99, 5.33, 27.85], [4.63, 10.58, 7.18], [3.44, 15.86, 8.01], [2.29, 12.78, 8.45], [0.06, 15.45, 8.48], [3.5, 11.13, 8.82], [5.66, 13.85, 8.76], [6.81, 10.93, 9.51], [1.19, 15.99, 10.14], [4.67, 8.59, 10.83], [3.42, 13.69, 11.36], [2.19, 10.72, 12.07], [6.86, 13.3, 12.09], [3.41, 9.08, 12.41], [5.64, 11.65, 12.42], [0.0, 8.63, 13.14], [1.23, 13.75, 13.69], [4.67, 14.48, 14.36], [3.43, 11.57, 14.92], [2.2, 8.56, 15.64], [0.0, 11.12, 15.66], [3.43, 14.96, 15.96], [5.64, 9.49, 15.98], [0.0, 14.51, 16.7], [1.23, 11.59, 17.25], [4.67, 12.33, 17.92], [3.43, 9.41, 18.48], [2.2, 14.43, 19.2], [0.0, 8.96, 19.22], [3.43, 12.8, 19.52], [5.64, 15.36, 19.54], [0.0, 12.35, 20.26], [1.23, 9.44, 20.81], [4.67, 10.17, 21.48], [3.43, 15.29, 22.04], [2.2, 12.29, 22.75], [-0.0, 14.86, 22.78], [3.42, 10.64, 23.08], [5.64, 13.21, 23.09], [0.0, 10.22, 23.8], [1.24, 15.35, 24.38], [4.66, 16.0, 25.06], [3.4, 13.06, 25.6], [2.25, 10.14, 26.34], [0.05, 12.81, 26.24], [3.47, 8.51, 26.66], [5.67, 11.19, 26.61], [-0.0, 8.22, 27.16], [1.25, 13.18, 27.9], [3.98, 12.95, 50.4], [0.58, 12.85, 50.4], [6.1, 0.31, 50.27], [2.64, 9.57, 50.14], [6.79, 3.86, 50.07], [3.38, 6.04, 50.0], [3.48, 2.53, 49.16], [5.68, 2.16, 49.12], [0.05, 7.32, 49.05], [5.71, 12.61, 49.02], [2.25, 7.69, 49.01], [2.28, 13.24, 48.99], [6.87, 5.23, 48.33], [0.05, 15.73, 48.29], [3.45, 4.59, 48.32], [2.24, 15.33, 48.23], [3.47, 10.2, 48.16], [5.67, 10.57, 48.14], [5.78, 14.05, 47.35], [2.37, 11.9, 47.23], [6.51, 1.53, 47.14], [3.07, 8.33, 47.03], [1.72, 4.84, 46.95], [5.17, 4.91, 46.93], [4.07, 15.34, 44.65], [0.68, 15.4, 44.62], [6.19, 11.84, 44.56], [2.72, 2.61, 44.39], [6.85, 8.29, 44.36], [3.44, 6.14, 44.2], [3.55, 9.65, 43.45], [5.75, 9.99, 43.41], [0.1, 4.86, 43.33], [5.81, 15.65, 43.27], [2.3, 4.48, 43.25], [2.39, 14.99, 43.23], [0.05, 6.96, 42.6], [0.14, 12.5, 42.58], [3.5, 7.61, 42.55], [2.34, 12.88, 42.52], [3.55, 1.97, 42.42], [5.75, 1.62, 42.37], [5.88, 14.17, 41.62], [2.46, 0.26, 41.47], [6.59, 10.63, 41.43], [3.1, 3.82, 41.26], [1.75, 7.37, 41.2], [5.24, 7.3, 41.18], [4.16, 12.81, 38.94], [0.77, 12.75, 38.92], [6.28, 0.23, 38.86], [2.81, 9.48, 38.69], [0.06, 3.79, 38.65], [3.52, 5.94, 38.5], [3.64, 2.44, 37.75], [5.84, 2.08, 37.71], [0.19, 7.23, 37.6], [5.89, 12.5, 37.57], [2.39, 7.61, 37.54], [2.47, 13.16, 37.53], [0.14, 5.12, 36.88], [0.22, 15.65, 36.88], [3.59, 4.47, 36.85], [2.42, 15.27, 36.81], [3.64, 10.12, 36.71], [5.84, 10.46, 36.68], [5.96, 13.97, 35.92], [2.55, 11.82, 35.76], [6.66, 1.44, 35.73], [3.2, 8.26, 35.56], [1.84, 4.71, 35.49], [5.32, 4.78, 35.47], [4.12, 15.37, 33.22], [0.73, 15.35, 33.17], [6.45, 11.93, 33.02], [2.98, 2.58, 32.94], [0.17, 8.27, 32.99], [3.63, 6.13, 32.88], [3.8, 9.7, 32.12], [6.01, 10.0, 32.02], [0.33, 4.8, 31.98], [5.85, 15.57, 31.81], [2.54, 4.48, 31.85], [2.45, 15.01, 31.79], [0.26, 6.89, 31.25], [0.33, 12.49, 30.96], [3.69, 7.65, 31.27], [2.51, 12.94, 30.99], [3.72, 2.0, 30.91], [5.9, 1.49, 30.78], [5.91, 14.14, 30.12], [2.54, 0.29, 30.02], [6.79, 10.54, 29.98], [3.34, 3.88, 29.84], [1.98, 7.33, 29.87], [5.38, 7.14, 29.87]], "largest_force_eV_per_A": 0.056}, "run_times": ["structure search with the learned potential PET-MAD and D3 (192 atoms): 710 s on 16 vCPUs (AMD EPYC).", "r²SCAN+rVV10 potentials and edges of a bulk crystal in our DFT code, 2 runs (8 to 48 atoms): 10 to 17 s each on 16 vCPUs (AMD EPYC, Intel Xeon).", "HSE06 band edges of a bulk crystal in our DFT code (8 atoms): 15 s on 16 vCPUs (Intel Xeon).", "HSE06 band edges of a bulk crystal in our DFT code (48 atoms): 70 s on 60 vCPUs (Intel Xeon).", "r²SCAN+rVV10 relaxation of a slab in our DFT code, 3 runs (96 to 192 atoms): 80 to 416 s each on 16 vCPUs (AMD EPYC).", "r²SCAN+rVV10 single point of a slab in our DFT code, 3 runs (96 to 192 atoms): 70 to 359 s each on 16 vCPUs (AMD EPYC, Intel Xeon)."]}